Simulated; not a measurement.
{"formula": "Sr3Rh2O6", "space_group": "R-3c", "property": "Bader charges", "method": {"name": "r²SCAN, with Bader's analysis of the density", "program": "our DFT code", "known_error": "In our tests on over 100 crystals, our DFT code's and VASP's mean charges of an element differed by 0.01 e in the median, and by about 0.3 e at most, in perchlorates, where our DFT code's match a calculation with all the electrons."}, "notes": ["Sites are numbered by element in the order of the structure's list, and are given only where an element's atoms differ by 0.05 e or more.", "A Bader charge is not an oxidation state: in a salt it's usually smaller, and in an alloy it also counts how the atoms share the space.", "Our own script averages the atoms' charges, and gives any maximum of the density on a bond between two like atoms of a non-metal or metalloid to those atoms.", "The remaining notes are on the crystal's structure and ground state.", "In our tests on compounds of Rh, Ir, Pd, Pt or Au with oxygen or a halogen, the gap in r²SCAN was typically 30 to 50% narrower than HSE06's, which may itself be too wide."], "structure": {"cell": {"a": 9.473, "c": 11.416}, "sites": [["Sr", "18e", 0.3671, 0, 0.25], ["Rh", "6a", 0, 0, 0.25], ["Rh", "6b", 0, 0, 0], ["O", "36f", 0.0282, 0.1733, 0.3832]], "relaxed_in": "r²SCAN", "starting_structure": "a guess, made by putting other elements into another crystal's structure, and relaxing or resizing it with learned potentials"}, "values": {"mean_charges_e": {"Sr": 1.59, "Rh": 1.18, "O": -1.19}, "charges_of_unlike_sites_e": {"Rh1": 1.08, "Rh2": 1.27}, "mean_basin_volumes_Å3": {"Sr": 15.8, "Rh": 13.1, "O": 12.4}}, "ground_state": {"method": "r²SCAN", "program": "our DFT code", "energy_above_hull_meV_per_atom": 16, "magnetic_order": "none"}, "run_times": {"this_property": ["Our DFT code, r²SCAN single point with Bader charges (22 atoms, 128 k-points): 31 s on 4 vCPUs (AMD EPYC)."]}}